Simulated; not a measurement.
{"formula": "RaLa2H8", "space_group": "Immm", "property": "effective masses", "method": {"name": "r²SCAN without spin–orbit coupling or phonons, as the bare bands' conductivity masses, averaged over each edge's carriers at 300 K", "program": "The DFT code and BoltzTraP2 26.3.1", "known_error": "In our tests against HSE06 with spin–orbit coupling, r²SCAN's mean masses were 8% off for the electrons of 12 semiconductors and 13% off for the holes of nine, which were mostly too light."}, "notes": ["A carrier's mass is the harmonic mean over directions.", "The distance to the next band is the least at one k-point, among the states within 0.1 eV of the edge.", "Coordinates of k are in the reciprocal axes of the conventional cell.", "The remaining notes are on the crystal's structure and ground state.", "Nearly all the compounds of Ra from which the hull is built are copies of like elements' compounds, so a missing competing phase is likelier than usual.", "The gap in r²SCAN is typically 20 to 30% too narrow, by our tests."], "structure": {"cell": {"a": 4.015, "b": 6.062, "c": 12.223}, "sites": [["Ra", "2a", 0, 0, 0], ["La", "4i", 0, 0, 0.3177], ["H", "4h", 0, 0.1879, 0.5], ["H", "4j", 0.5, 0, 0.1779], ["H", "8l", 0, 0.2831, 0.1682]], "relaxed_in": "r²SCAN", "starting_structure": "a guess, made by putting other elements into another crystal's structure, with its cell estimated from like compounds, by learned potentials and a fit to DFT's volumes"}, "values": {"electron_mass_mₑ": 1.2, "electron_masses_by_direction_mₑ": {"along a": 0.8, "along c": 1.5, "along b": 1.9}, "electron_density_of_states_mass_mₑ": 2.2, "effective_density_of_conduction_states_at_300_K_per_cm3": 8.3e+19, "conduction_bottom_at": "zone-boundary point k = (0.5, 0, 0.5)", "distance_to_the_next_conduction_band_eV": 0.92, "hole_mass_mₑ": 0.72, "hole_masses_by_direction_mₑ": {"along a": 0.38, "along c": 0.93, "along b": 2.3}, "hole_density_of_states_mass_mₑ": 1.3, "effective_density_of_valence_states_at_300_K_per_cm3": 3.8e+19, "valence_top_at": "near k = (0, 0.11, 1)", "distance_to_the_next_valence_band_eV": 0.68}, "ground_state": {"method": "r²SCAN", "program": "dft", "energy_above_hull_meV_per_atom": 24, "magnetic_order": "none"}, "run_times": {"this_property": ["r²SCAN single point with band energies, 2 runs (11 atoms, 64 k-points): 6 s (bands at 1 k-point) and 11 s (bands at 66 k-points) on 4 vCPUs (Intel Xeon).", "r²SCAN single point with band energies, 4 runs (11 atoms, 64 k-points): from 7 s (bands at 255 k-points) to 9 s (bands at 320 k-points) on 16 vCPUs (Intel Xeon), summing to 31 s.", "BoltzTraP2, band interpolation and Boltzmann transport (11 atoms, 3 bands, 572 irreducible k-points): 7 s on 4 vCPUs (AMD EPYC).", "Together these used 9.9 vCPU-minutes."]}}